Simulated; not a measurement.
{"subject": "Diffusion of the Ni vacancy along the Σ5 (210)[001] symmetric tilt boundary of NiSi2 (fluorite)", "series": ["Vacancies, alone or with a guest, diffusing along the Σ5 (210)[001] symmetric tilt boundary of NiSi2 (fluorite), in which the moving element changes", "Diffusion of the Ni vacancy along grain boundaries of NiSi2 (fluorite), in which the boundary changes"], "method": "Plane-wave PAW r²SCAN, at a cutoff of 480 eV, with no spin–orbit coupling, zero-point energy, tunnelling or entropy. The periodic cell has 252 sites and one defect, 10.8 Å from its images. Its size is fixed, as are the atoms at its second boundary, 12.9 Å away. The perfect crystal's cell has 96 sites, and meshes that are about as dense. A learned potential proposed the defect's forms and the hops between them, some of several atoms at once, within about 4.5 Å of the boundary. An optimiser of ours then relaxed on r²SCAN's forces the forms that might be lowest, and the forms and saddles of the lowest routes, aiming at 0.03 eV/Å, on 3 k-points and with a Gaussian smearing of 0.25 eV. Those runs had no spin. Hops in which atoms pass from site to site in a ring round the cell, or that take an antisite about half its width from the rest of the defect, were left out. Each relaxed hop was traced from end to end, in steps that move no atom by more than about 1 Å, so a short one may have no points but its ends and its top. No frequencies were calculated. Each energy is a single point on 19 k-points, with a search for lower electronic states, extrapolated from a smearing of 0.15 eV. There the program solves a few k-points and interpolates to the rest, and the search's trials take a coarser mesh. The other methods are such single points on r²SCAN's deciding structures, on 19 k-points, scaled to their own volume of NiSi2: PBEsol (360 eV, lengths × 1.0007) and RPBE (360 eV, lengths × 1.0174). Lengths, charges and moments are r²SCAN's. A route is a chain of hops that carries the defect on without end, at least partly along the named direction, and its migration barrier is its highest point over that defect's lowest form. Either element could hop into the vacancy, making antisites near it (up to three in the search's starts), so the defect is any such group that lacks one Ni atom, and it travels whole. Routes that need a second vacancy are left out. The clean boundary has the crystal's composition, and a strongly bound defect may mean that a real one doesn't. Each migration barrier counts from the lowest state in its own cell, so where the boundary binds the mover it can have a higher one than the crystal and still carry more.", "known_errors": "In random cases without a gap, a second search, twice as hard and on another potential, changed the easiest direction's value by 0.03 eV on average (2% of the mean value), and by over 0.1 eV in 4 of 32, and the other direction's by 0.02 eV on average (1% of the mean value), and by over 0.1 eV in 3 of 32. In tests, mostly of metals' grain boundaries, a new search in a cell of about twice the area changed the easiest direction's value by 0.15 eV on average (8% of the mean value), and by over 0.1 eV in 7 of 12, and the other direction's by 0.13 eV on average (6% of the mean value), and by over 0.1 eV in 3 of 11. One ordered boundary or interface at 0 K isn't a real one, which is more disordered and has many routes. ", "lab_check": "Too few measurements could be compared to pass or fail our migration barriers in conducting compounds. The mean error of r²SCAN was 1.56 eV for 3 loosely measured activation energies of guests in films of TiN (205% of their size, with all of ours too high). Such measurements disagree widely, and a film may have open gaps between its grains.", "clean_boundary": {"method": "r²SCAN", "crystal": "fluorite", "sigma": 5, "disorientation_deg": 36.87, "energy_J_m2": 0.953, "excess_volume_A": 0.22, "roomiest_hole_radius_A": 2.45, "roomiest_hole_radius_in_the_bulk_A": 2.33, "repeat_in_coincidence_cells": 2, "found_by": "A search of 6,243 trials on interatomic potentials, ranked by the learned PET-MAD, varied the grains' slide, the boundary's number of atoms and its repeat, at the crystal's composition. r²SCAN relaxed the lowest candidates, and this is the lowest of those that ended soundly, or the simplest that ties with it. Another form lies within 3% of its energy.", "parted_faces": "That work of separation is to the faces that its cut leaves. "}, "in_the_perfect_crystal": [{"defect": "the Ni vacancy", "searched": {"PET-MAD": {"starts": 76, "forms": 44, "paths": 133}, "r²SCAN": {"forms": 8, "paths": 4}}, "forms": [{"form": "A", "emptiest_Ni_site_before_it_was_emptied": {"neighbours_A": {"Si": [2.33, 2.33, 2.33, 2.33, 2.33, 2.33, 2.33, 2.33]}, "next_atom_beyond_those_A": 3.81, "Voronoi_volume_A3": 11.0}, "nearest_atom_to_that_site_now_A": 2.21, "over_the_lowest_form_eV": {"r²SCAN": 0.0}}, {"form": "B", "antisites": ["Si on Ni, 2.3 Å from the empty site"], "element_of_the_empty_site": "Si", "emptiest_Si_site_before_it_was_emptied": {"neighbours_A": {"Ni": [2.33, 2.33, 2.33, 2.33], "Si": [2.69, 2.69, 2.69, 2.69, 2.69, 2.69]}, "next_atom_beyond_those_A": 3.81, "Voronoi_volume_A3": 14.0}, "nearest_atom_to_that_site_now_A": 2.19, "over_the_lowest_form_eV": {"r²SCAN": 0.36}}, {"form": "C", "antisites": ["Si on Ni, 4.5 Å from the empty site"], "element_of_the_empty_site": "Si", "emptiest_Si_site_before_it_was_emptied": {"neighbours_A": {"Ni": [2.33, 2.33, 2.33, 2.33], "Si": [2.69, 2.69, 2.69, 2.69, 2.69, 2.69]}, "next_atom_beyond_those_A": 3.81, "Voronoi_volume_A3": 14.0}, "nearest_atom_to_that_site_now_A": 2.42, "over_the_lowest_form_eV": {"r²SCAN": 0.92}}, {"form": "D", "antisites": ["Ni on Si, 2.3 Å from the empty site", "Si on Ni, 3.8 Å from the empty site"], "element_of_the_empty_site": "Ni", "emptiest_Ni_site_before_it_was_emptied": {"neighbours_A": {"Si": [2.33, 2.33, 2.33, 2.33, 2.33, 2.33, 2.33, 2.33]}, "next_atom_beyond_those_A": 3.81, "Voronoi_volume_A3": 11.0}, "nearest_atom_to_that_site_now_A": 1.92, "over_the_lowest_form_eV": {"r²SCAN": 1.37}}, {"form": "E", "antisites": ["Ni on Si, 2.7 Å from the empty site", "Si on Ni, 2.3 Å from the empty site", "Si on Ni, 2.3 Å from the empty site"], "element_of_the_empty_site": "Si", "emptiest_Si_site_before_it_was_emptied": {"neighbours_A": {"Ni": [2.33, 2.33, 2.33, 2.33], "Si": [2.69, 2.69, 2.69, 2.69, 2.69, 2.69]}, "next_atom_beyond_those_A": 3.81, "Voronoi_volume_A3": 14.0}, "nearest_atom_to_that_site_now_A": 2.0, "over_the_lowest_form_eV": {"r²SCAN": 1.41}}, {"form": "F", "antisites": ["Ni on Si, 2.3 Å from the empty site", "Si on Ni, 3.8 Å from the empty site"], "element_of_the_empty_site": "Ni", "emptiest_Ni_site_before_it_was_emptied": {"neighbours_A": {"Si": [2.33, 2.33, 2.33, 2.33, 2.33, 2.33, 2.33, 2.33]}, "next_atom_beyond_those_A": 3.81, "Voronoi_volume_A3": 11.0}, "nearest_atom_to_that_site_now_A": 1.97, "over_the_lowest_form_eV": {"r²SCAN": 1.61}}, {"form": "G", "antisites": ["Ni on Si, 4.5 Å from the empty site", "Si on Ni, 3.8 Å from the empty site"], "element_of_the_empty_site": "Ni", "emptiest_Ni_site_before_it_was_emptied": {"neighbours_A": {"Si": [2.33, 2.33, 2.33, 2.33, 2.33, 2.33, 2.33, 2.33]}, "next_atom_beyond_those_A": 3.81, "Voronoi_volume_A3": 11.0}, "nearest_atom_to_that_site_now_A": 2.13, "over_the_lowest_form_eV": {"r²SCAN": 1.81}}, {"form": "H", "antisites": ["Ni on Si, 4.5 Å from the empty site", "Si on Ni, 3.8 Å from the empty site"], "element_of_the_empty_site": "Ni", "emptiest_Ni_site_before_it_was_emptied": {"neighbours_A": {"Si": [2.33, 2.33, 2.33, 2.33, 2.33, 2.33, 2.33, 2.33]}, "next_atom_beyond_those_A": 3.81, "Voronoi_volume_A3": 11.0}, "nearest_atom_to_that_site_now_A": 2.07, "over_the_lowest_form_eV": {"r²SCAN": 2.13}}], "main_hops": [{"hop": 1, "between_forms": ["D", "E"], "atoms_that_move_A": [["Si", 1.59]], "Si_at_the_top": {"neighbours_A": {"Ni": [2.18], "Si": [2.32, 2.32]}, "next_atom_beyond_those_A": 2.66, "Voronoi_volume_A3": 15.7, "Bader_charge_e": 0.25}, "top_over_its_two_ends_eV": {"r²SCAN": [0.27, 0.23]}, "top_over_the_lowest_form_eV": {"r²SCAN": 1.64}}, {"hop": 2, "between_forms": ["A", "D"], "atoms_that_move_A": [["Si", 2.18], ["Ni", 2.17]], "Si_at_the_top": {"neighbours_A": {"Si": [2.36, 2.36, 2.36, 2.48, 2.48, 2.54, 2.6], "Ni": [2.74]}, "next_atom_beyond_those_A": 3.69, "Voronoi_volume_A3": 13.6, "Bader_charge_e": 0.2}, "top_over_its_two_ends_eV": {"r²SCAN": [2.23, 0.86]}, "top_over_the_lowest_form_eV": {"r²SCAN": 2.23}}], "lowest_route_in_any_direction": {"hops_in_a_repeat": 4, "repeat_A": 3.8, "highest_hop": 2, "migration_barrier_eV": {"r²SCAN": 2.23, "PBEsol": 2.15, "RPBE": 1.84}}}], "at_the_boundary": [{"defect": "the Ni vacancy", "searched": {"PET-MAD": {"starts": 797, "forms": 383, "paths": 570}, "r²SCAN": {"forms": 17, "paths": 12, "further_tops_looked_at": 6}}, "forms": [{"form": "A", "emptiest_Ni_site_before_it_was_emptied": {"height_A": 1.36, "neighbours_A": {"Si": [2.27, 2.36, 2.38, 2.4, 2.46, 2.55], "Ni": [2.43, 2.52, 2.59]}, "next_atom_beyond_those_A": 3.66, "Voronoi_volume_A3": 12.4}, "nearest_atom_to_that_site_now_A": 1.46, "host_atoms_well_off_their_sites": 1, "over_the_lowest_form_eV": {"r²SCAN": 0.0}}, {"form": "B", "emptiest_Ni_site_before_it_was_emptied": {"height_A": 1.36, "neighbours_A": {"Si": [2.27, 2.36, 2.38, 2.4, 2.46, 2.55], "Ni": [2.43, 2.52, 2.59]}, "next_atom_beyond_those_A": 3.66, "Voronoi_volume_A3": 12.4}, "nearest_atom_to_that_site_now_A": 2.21, "over_the_lowest_form_eV": {"r²SCAN": 0.32}}, {"form": "C", "emptiest_Ni_site_before_it_was_emptied": {"height_A": 0.41, "neighbours_A": {"Si": [2.31, 2.39, 2.43, 2.43, 2.45, 2.47, 2.5, 2.67, 2.76]}, "next_atom_beyond_those_A": 3.65, "Voronoi_volume_A3": 12.9}, "nearest_atom_to_that_site_now_A": 2.2, "over_the_lowest_form_eV": {"r²SCAN": 0.37}}, {"form": "D", "atoms_between_sites": ["Si", "Si"], "element_of_the_empty_site": "Si", "emptiest_Si_site_before_it_was_emptied": {"height_A": 0.49, "neighbours_A": {"Ni": [2.24], "Si": [2.38, 2.39, 2.43, 2.49]}, "next_atom_beyond_those_A": 3.15, "Voronoi_volume_A3": 16.6}, "nearest_atom_to_that_site_now_A": 1.59, "host_atoms_well_off_their_sites": 2, "over_the_lowest_form_eV": {"r²SCAN": 0.37}}, {"form": "E", "atoms_between_sites": ["Si", "Si"], "element_of_the_empty_site": "Si", "emptiest_Si_site_before_it_was_emptied": {"height_A": 0.49, "neighbours_A": {"Ni": [2.24], "Si": [2.38, 2.39, 2.43, 2.49]}, "next_atom_beyond_those_A": 3.15, "Voronoi_volume_A3": 16.6}, "nearest_atom_to_that_site_now_A": 1.54, "host_atoms_well_off_their_sites": 2, "over_the_lowest_form_eV": {"r²SCAN": 0.41}}, {"form": "F", "antisites": ["Ni on Si, 2.5 Å from the empty site", "Si on Ni, 4.4 Å from the empty site"], "element_of_the_empty_site": "Ni", "emptiest_Ni_site_before_it_was_emptied": {"height_A": 0.41, "neighbours_A": {"Si": [2.31, 2.39, 2.43, 2.43, 2.45, 2.47, 2.5, 2.67, 2.76]}, "next_atom_beyond_those_A": 3.65, "Voronoi_volume_A3": 12.9}, "nearest_atom_to_that_site_now_A": 2.07, "over_the_lowest_form_eV": {"r²SCAN": 0.44}}, {"form": "G", "emptiest_Ni_site_before_it_was_emptied": {"height_A": 0.41, "neighbours_A": {"Si": [2.31, 2.39, 2.43, 2.43, 2.45, 2.47, 2.5, 2.67, 2.76]}, "next_atom_beyond_those_A": 3.65, "Voronoi_volume_A3": 12.9}, "nearest_atom_to_that_site_now_A": 2.01, "host_atoms_well_off_their_sites": 2, "over_the_lowest_form_eV": {"r²SCAN": 0.45}}, {"form": "H", "emptiest_Ni_site_before_it_was_emptied": {"height_A": 1.6, "neighbours_A": {"Si": [2.25, 2.26, 2.27, 2.28, 2.31, 2.32, 2.36]}, "next_atom_beyond_those_A": 3.52, "Voronoi_volume_A3": 11.6}, "nearest_atom_to_that_site_now_A": 2.11, "host_atoms_well_off_their_sites": 1, "over_the_lowest_form_eV": {"r²SCAN": 0.51}}, {"form": "I", "emptiest_Ni_site_before_it_was_emptied": {"height_A": 0.41, "neighbours_A": {"Si": [2.31, 2.39, 2.43, 2.43, 2.45, 2.47, 2.5, 2.67, 2.76]}, "next_atom_beyond_those_A": 3.65, "Voronoi_volume_A3": 12.9}, "nearest_atom_to_that_site_now_A": 2.13, "host_atoms_well_off_their_sites": 2, "over_the_lowest_form_eV": {"r²SCAN": 0.75}}, {"form": "J", "antisites": ["Si on Ni, 2.3 Å from the empty site"], "element_of_the_empty_site": "Si", "emptiest_Si_site_before_it_was_emptied": {"height_A": 0.1, "neighbours_A": {"Ni": [2.27, 2.33, 2.35], "Si": [2.49, 2.56, 2.6, 2.61, 2.64, 2.89]}, "next_atom_beyond_those_A": 3.47, "Voronoi_volume_A3": 14.2}, "nearest_atom_to_that_site_now_A": 2.3, "over_the_lowest_form_eV": {"r²SCAN": 0.91}}, {"form": "K", "antisites": ["Ni on Si, 2.3 Å from the empty site"], "atoms_between_sites": ["Si", "Si"], "element_of_the_empty_site": "Ni", "emptiest_Ni_site_before_it_was_emptied": {"height_A": 0.09, "neighbours_A": {"Si": [2.32, 2.33, 2.39, 2.4, 2.45, 2.48, 2.57, 2.64], "Ni": [2.59]}, "next_atom_beyond_those_A": 3.42, "Voronoi_volume_A3": 12.6}, "nearest_atom_to_that_site_now_A": 2.18, "host_atoms_well_off_their_sites": 2, "over_the_lowest_form_eV": {"r²SCAN": 1.08}}, {"form": "L", "antisites": ["Ni on Si, 2.3 Å from the empty site", "Si on Ni, 3.9 Å from the empty site"], "atoms_between_sites": ["Si"], "element_of_the_empty_site": "Ni", "emptiest_Ni_site_before_it_was_emptied": {"height_A": 1.6, "neighbours_A": {"Si": [2.25, 2.26, 2.27, 2.28, 2.31, 2.32, 2.36]}, "next_atom_beyond_those_A": 3.52, "Voronoi_volume_A3": 11.6}, "nearest_atom_to_that_site_now_A": 1.64, "over_the_lowest_form_eV": {"r²SCAN": 1.16}}, {"form": "M", "emptiest_Ni_site_before_it_was_emptied": {"height_A": 1.6, "neighbours_A": {"Si": [2.25, 2.26, 2.27, 2.28, 2.31, 2.32, 2.36]}, "next_atom_beyond_those_A": 3.52, "Voronoi_volume_A3": 11.6}, "nearest_atom_to_that_site_now_A": 2.03, "host_atoms_well_off_their_sites": 1, "over_the_lowest_form_eV": {"r²SCAN": 1.19}}, {"form": "N", "antisites": ["Ni on Si, 2.5 Å from the empty site", "Si on Ni, 4.4 Å from the empty site"], "element_of_the_empty_site": "Ni", "emptiest_Ni_site_before_it_was_emptied": {"height_A": 1.36, "neighbours_A": {"Si": [2.27, 2.36, 2.38, 2.4, 2.46, 2.55], "Ni": [2.43, 2.52, 2.59]}, "next_atom_beyond_those_A": 3.66, "Voronoi_volume_A3": 12.4}, "nearest_atom_to_that_site_now_A": 2.21, "over_the_lowest_form_eV": {"r²SCAN": 1.49}}], "main_hops": [{"hop": 1, "between_forms": ["N", "F"], "atoms_that_move_A": [["Si", 3.06], ["Si", 2.17]], "Si_at_the_top": {"height_A": 0.26, "neighbours_A": {"Ni": [2.21, 2.5], "Si": [2.3, 2.34, 2.54, 2.59]}, "next_atom_beyond_those_A": 3.19, "Voronoi_volume_A3": 16.3, "Bader_charge_e": 0.02}, "top_over_its_two_ends_eV": {"r²SCAN": [0.45, 1.5]}, "top_over_the_lowest_form_eV": {"r²SCAN": 1.94}}, {"hop": 2, "between_forms": ["C", "I"], "atoms_that_move_A": [["Ni", 2.45], ["Si", 1.27]], "Ni_at_the_top": {"height_A": 1.53, "neighbours_A": {"Si": [2.15, 2.27, 2.32, 2.33, 2.49], "Ni": [2.59]}, "next_atom_beyond_those_A": 2.96, "Voronoi_volume_A3": 13.7, "Bader_charge_e": -0.5}, "top_over_its_two_ends_eV": {"r²SCAN": [1.69, 1.31]}, "top_over_the_lowest_form_eV": {"r²SCAN": 2.05}}, {"hop": 3, "between_forms": ["K", "M"], "atoms_that_move_A": [["Ni", 2.3], ["Si", 2.22]], "Ni_at_the_top": {"height_A": 0.0, "neighbours_A": {"Si": [2.18, 2.26, 2.42, 2.43, 2.56, 2.71]}, "next_atom_beyond_those_A": 2.93, "Voronoi_volume_A3": 14.9, "Bader_charge_e": -0.44}, "top_over_its_two_ends_eV": {"r²SCAN": [1.02, 0.91]}, "top_over_the_lowest_form_eV": {"r²SCAN": 2.1}}, {"hop": 4, "between_forms": ["L", "J"], "atoms_that_move_A": [["Ni", 2.46]], "Ni_at_the_top": {"height_A": 0.53, "neighbours_A": {"Si": [2.34, 2.37, 2.37, 2.39, 2.46, 2.52], "Ni": [2.64]}, "next_atom_beyond_those_A": 3.04, "Voronoi_volume_A3": 14.1, "Bader_charge_e": -0.28}, "top_over_its_two_ends_eV": {"r²SCAN": [0.94, 1.2]}, "top_over_the_lowest_form_eV": {"r²SCAN": 2.11}}], "lowest_route_along_[001]": {"hops_in_a_repeat": 12, "repeat_A": {"[001]": 8.08, "[1-20]": 6.02}, "highest_hop": 4, "migration_barrier_eV": {"r²SCAN": 2.11, "PBEsol": 1.66, "RPBE": 1.58}}, "lowest_route_along_[1-20]": {"hops_in_a_repeat": 12, "repeat_A": {"[001]": 8.08, "[1-20]": 6.02}, "highest_hop": 4, "migration_barrier_eV": {"r²SCAN": 2.11, "PBEsol": 1.66, "RPBE": 1.58}}}], "result": {"in the perfect crystal": {"migration_barrier_eV": {"r²SCAN": 2.23, "PBEsol": 2.15, "RPBE": 1.84}}, "along [001]": {"migration_barrier_eV": {"r²SCAN": 2.11, "PBEsol": 1.66, "RPBE": 1.58}}, "along [1-20]": {"migration_barrier_eV": {"r²SCAN": 2.11, "PBEsol": 1.66, "RPBE": 1.58}}, "segregation_energy_eV_negative_if_bound": {"r²SCAN": -1.29, "PBEsol": -0.96, "RPBE": -0.94}, "easiest_top_over_the_lowest_state_in_the_perfect_crystal_eV": {"r²SCAN": 0.82, "PBEsol": 0.7, "RPBE": 0.64}, "easiest_direction_less_the_perfect_crystal_eV": {"r²SCAN": -0.12, "PBEsol": -0.49, "RPBE": -0.26}, "agreement": "The methods agree on the sign. In r²SCAN, PBEsol and RPBE the migration barrier is lower along the boundary. They span 0.37 eV, or 76% of the largest.", "with_the_segregation_energy_counted": {"about": "That difference plus the segregation energy is the change in the activation energy of the flux that this defect carries, while it's dilute and in equilibrium with the perfect crystal. A strongly bound one soon fills its sites, and then gains less. Another defect may carry more.", "easiest_direction_less_the_perfect_crystal_eV": {"r²SCAN": -1.41, "PBEsol": -1.45, "RPBE": -1.2}, "agreement": "The methods agree on the sign. In r²SCAN, PBEsol and RPBE that flux has a lower activation energy along the boundary. They span 0.25 eV, or 17% of the largest."}, "log10_rates": {"about": "The common logarithm of (kT/h) exp(−E/kT), per second, with that migration barrier as E. The prefactor is assumed, and entropies and correlation are left out, so it may be off by a few powers of ten. It's for a defect that is already there.", "at_100_C": {"easiest direction": {"r²SCAN": -15.6, "PBEsol": -9.5, "RPBE": -8.4, "spread": 7.2}, "perfect crystal": {"r²SCAN": -17.2, "PBEsol": -16.1, "RPBE": -12.0, "spread": 5.2}}, "at_400_C": {"easiest direction": {"r²SCAN": -2.7, "PBEsol": 0.7, "RPBE": 1.3, "spread": 4.0}, "perfect crystal": {"r²SCAN": -3.5, "PBEsol": -2.9, "RPBE": -0.6, "spread": 2.9}}}}, "structures": {"of": "the Ni vacancy, at the boundary, relaxed in r²SCAN", "cell_A": [[10.7722, 0.0, 0.0], [5.3861, 12.0437, 0.0], [0.0, 0.0, 25.7388]], "boundary_at_z_A": 12.87, "symbols": "Si Si Si Si Si Si Si Si Si Si Si Si Si Si Si Si Si Si Si Si Si Si Si Si Si Si Si Si Ni Ni Ni Ni Ni Ni Ni Ni Ni Ni Ni Ni Ni Ni Si Si Si Si Si Si Si Si Si Si Si Si Si Si Si Si Si Si Si Si Si Si Si Si Si Si Si Si Si Si Si Si Si Si Si Si Si Si Si Si Si Si Si Si Si Si Si Si Si Si Si Si Si Si Si Si Si Si Si Si Si Si Si Si Si Si Si Si Si Si Si Si Si Si Si Si Si Si Si Si Si Si Si Si Si Si Si Si Si Si Si Si Si Si Si Si Si Si Si Si Si Si Si Si Si Si Si Si Si Si Si Si Si Si Si Si Si Si Si Si Si Si Si Si Si Si Si Si Si Si Si Si Si Si Si Si Si Si Si Si Ni Ni Ni Ni Ni Ni Ni Ni Ni Ni Ni Ni Ni Ni Ni Ni Ni Ni Ni Ni Ni Ni Ni Ni Ni Ni Ni Ni Ni Ni Ni Ni Ni Ni Ni Ni Ni Ni Ni Ni Ni Ni Ni Ni Ni Ni Ni Ni Ni Ni Ni Ni Ni Ni Ni Ni Ni Ni Ni Ni Ni Ni Ni Ni Ni Ni Ni Ni Ni", "lowest_form_A": [[1.38, 4.05, 0.1], [4.01, 4.06, 0.12], [-1.51, 4.12, 0.16], [4.1, 9.95, 0.28], [1.2, 1.73, 1.26], [6.46, 7.84, 1.29], [1.62, 7.74, 1.3], [3.99, 5.5, 23.76], [6.82, 5.53, 23.78], [1.36, 5.6, 23.8], [-1.44, 5.64, 23.81], [6.92, 7.82, 24.72], [3.88, 7.79, 24.83], [2.76, 2.06, 25.24], [9.46, 10.07, 0.1], [12.09, 10.08, 0.12], [6.57, 10.14, 0.16], [12.18, 15.97, 0.28], [9.27, 7.75, 1.26], [14.54, 13.86, 1.29], [9.7, 13.76, 1.3], [12.07, 11.52, 23.76], [14.9, 11.56, 23.78], [9.44, 11.62, 23.8], [6.64, 11.66, 23.81], [15.0, 13.84, 24.72], [11.96, 13.81, 24.83], [10.84, 8.08, 25.24], [2.7, 5.97, 0.09], [7.93, 6.08, 0.41], [4.0, 7.81, 1.36], [-0.06, 3.63, 1.92], [2.58, 9.78, 1.99], [2.78, 9.78, 24.13], [-0.1, 3.77, 24.14], [10.78, 11.99, 0.09], [16.01, 12.1, 0.41], [12.08, 13.83, 1.36], [8.02, 9.65, 1.92], [10.65, 15.8, 1.99], [10.86, 15.8, 24.13], [7.97, 9.79, 24.14], [3.98, 5.64, 2.3], [1.36, 5.45, 2.31], [-1.4, 5.47, 2.36], [6.72, 5.48, 2.43], [4.02, 9.02, 3.6], [1.34, 3.01, 3.66], [4.01, 3.04, 3.7], [-1.32, 3.02, 3.74], [1.32, 6.64, 4.84], [-1.31, 6.62, 4.84], [4.03, 6.61, 4.88], [6.76, 6.6, 4.91], [4.02, 4.22, 6.0], [4.04, 10.22, 6.0], [1.37, 4.23, 6.02], [-1.33, 4.21, 6.02], [6.75, 7.76, 7.26], [1.37, 1.77, 7.29], [4.03, 7.78, 7.29], [1.36, 7.8, 7.3], [-1.32, 5.38, 8.46], [1.34, 5.39, 8.46], [6.73, 5.34, 8.49], [4.07, 5.36, 8.52], [6.76, 8.96, 9.54], [1.32, 2.98, 9.59], [4.06, 8.99, 9.63], [1.34, 9.01, 9.64], [1.39, 6.54, 10.92], [-1.43, 6.5, 10.95], [4.04, 6.47, 10.96], [6.8, 6.45, 10.96], [-1.59, 4.29, 12.06], [1.62, 4.3, 12.03], [2.6, 9.99, 12.38], [4.03, 8.03, 12.98], [1.36, 7.98, 13.0], [6.8, 8.0, 13.04], [1.33, 1.98, 13.15], [4.17, 10.34, 14.14], [0.02, 3.95, 13.77], [3.82, 4.3, 14.12], [1.42, 6.47, 15.16], [4.01, 6.59, 15.18], [6.78, 6.58, 15.2], [-1.33, 6.5, 15.2], [1.38, 3.0, 16.5], [4.03, 9.04, 16.54], [1.38, 9.0, 16.57], [6.71, 9.03, 16.6], [4.07, 5.42, 17.69], [6.71, 5.44, 17.68], [1.35, 5.4, 17.66], [-1.33, 5.41, 17.64], [1.36, 7.82, 18.85], [1.34, 1.83, 18.86], [4.02, 7.82, 18.87], [6.73, 7.83, 18.86], [-1.36, 4.29, 20.09], [4.01, 10.29, 20.14], [1.35, 4.27, 20.14], [4.03, 4.25, 20.16], [6.71, 6.68, 21.29], [4.04, 6.66, 21.3], [-1.34, 6.71, 21.3], [1.31, 6.69, 21.33], [-1.37, 3.1, 22.4], [4.05, 9.07, 22.42], [1.31, 3.09, 22.5], [4.04, 3.05, 22.5], [12.06, 11.66, 2.3], [9.44, 11.47, 2.31], [6.68, 11.5, 2.36], [14.8, 11.5, 2.42], [12.1, 15.04, 3.6], [9.42, 9.04, 3.65], [12.08, 9.06, 3.7], [6.76, 9.04, 3.74], [9.41, 12.66, 4.84], [6.76, 12.64, 4.84], [12.11, 12.63, 4.88], [14.84, 12.63, 4.91], [12.1, 10.25, 5.99], [12.13, 16.24, 6.01], [9.45, 10.26, 6.01], [6.75, 10.23, 6.01], [14.82, 13.8, 7.28], [9.45, 7.79, 7.28], [12.12, 13.82, 7.3], [9.44, 13.83, 7.3], [6.74, 11.39, 8.43], [9.43, 11.42, 8.45], [14.8, 11.36, 8.48], [12.14, 11.39, 8.51], [14.84, 15.0, 9.6], [9.42, 9.0, 9.57], [12.17, 15.0, 9.67], [9.42, 15.03, 9.66], [9.46, 12.59, 10.9], [6.66, 12.56, 10.91], [12.11, 12.5, 10.95], [14.9, 12.44, 10.99], [6.53, 10.26, 11.83], [9.56, 10.27, 11.96], [10.8, 15.99, 12.39], [12.08, 14.0, 12.99], [9.47, 14.04, 13.01], [14.92, 13.98, 13.13], [9.39, 8.11, 13.15], [12.39, 16.35, 14.11], [6.98, 10.23, 14.15], [11.82, 10.34, 14.17], [9.48, 12.43, 15.14], [12.04, 12.58, 15.21], [14.84, 12.6, 15.25], [6.73, 12.62, 15.28], [9.43, 9.05, 16.46], [12.1, 15.06, 16.52], [9.45, 15.07, 16.55], [14.78, 15.07, 16.5], [12.12, 11.45, 17.71], [14.78, 11.45, 17.71], [9.41, 11.46, 17.75], [6.69, 11.46, 17.78], [9.43, 13.85, 18.87], [9.42, 7.84, 18.84], [12.1, 13.86, 18.85], [14.79, 13.88, 18.85], [6.72, 10.3, 20.12], [12.11, 16.31, 20.12], [9.42, 10.29, 20.14], [12.1, 10.28, 20.15], [14.79, 12.71, 21.29], [12.12, 12.69, 21.31], [6.73, 12.74, 21.34], [9.4, 12.72, 21.36], [6.71, 9.11, 22.41], [12.14, 15.1, 22.42], [9.38, 9.11, 22.5], [12.12, 9.07, 22.5], [0.0, 7.24, 3.02], [5.46, 7.24, 3.22], [2.65, 4.87, 4.16], [5.4, 10.87, 4.2], [2.68, 8.41, 5.5], [0.06, 2.39, 5.52], [0.01, 6.0, 6.64], [5.38, 5.97, 6.69], [5.4, 9.6, 7.76], [2.7, 3.61, 7.8], [-0.0, 1.11, 9.06], [2.7, 7.15, 9.1], [0.01, 4.77, 10.26], [5.42, 4.73, 10.28], [2.6, 2.3, 11.3], [5.46, 8.32, 11.25], [2.73, 6.11, 13.09], [-2.66, 6.13, 13.14], [5.41, 8.44, 14.81], [2.81, 2.3, 14.86], [5.4, 4.83, 15.87], [0.02, 4.76, 15.88], [2.73, 7.17, 17.03], [-0.03, 1.18, 17.06], [2.71, 3.64, 18.37], [5.34, 9.65, 18.38], [5.38, 6.05, 19.5], [0.0, 6.05, 19.47], [-0.02, 2.45, 20.62], [2.67, 8.44, 20.64], [5.37, 10.94, 21.9], [2.68, 4.91, 21.95], [5.38, 7.29, 23.11], [-0.04, 7.33, 23.12], [8.08, 13.26, 3.02], [13.54, 13.27, 3.23], [10.73, 10.9, 4.15], [13.48, 16.89, 4.21], [10.76, 14.44, 5.5], [8.14, 8.41, 5.51], [8.09, 12.03, 6.65], [13.46, 12.0, 6.68], [13.49, 15.63, 7.79], [10.78, 9.64, 7.78], [8.09, 7.14, 9.06], [10.79, 13.19, 9.1], [8.08, 10.8, 10.24], [13.49, 10.76, 10.28], [10.69, 8.29, 11.26], [13.59, 14.32, 11.32], [10.72, 12.08, 12.93], [5.52, 11.99, 13.2], [9.42, 10.25, 14.22], [13.4, 14.34, 14.82], [10.88, 8.32, 14.87], [13.44, 10.83, 15.9], [7.99, 10.85, 16.08], [10.76, 13.2, 17.04], [8.08, 7.2, 17.03], [10.78, 9.66, 18.35], [13.43, 15.7, 18.34], [13.44, 12.08, 19.51], [8.07, 12.1, 19.55], [8.06, 8.46, 20.62], [10.78, 14.47, 20.64], [13.46, 16.97, 21.9], [10.76, 10.93, 21.95], [13.46, 13.31, 23.11], [8.04, 13.36, 23.13]], "top_of_the_easiest_route_A": [[1.38, 4.05, 0.1], [4.01, 4.06, 0.12], [-1.51, 4.12, 0.16], [4.1, 9.95, 0.28], [1.2, 1.73, 1.26], [6.46, 7.84, 1.29], [1.62, 7.74, 1.3], [3.99, 5.5, 23.76], [6.82, 5.53, 23.78], [1.36, 5.6, 23.8], [-1.44, 5.64, 23.81], [6.92, 7.82, 24.72], [3.88, 7.79, 24.83], [2.76, 2.06, 25.24], [9.46, 10.07, 0.1], [12.09, 10.08, 0.12], [6.57, 10.14, 0.16], [12.18, 15.97, 0.28], [9.27, 7.75, 1.26], [14.54, 13.86, 1.29], [9.7, 13.76, 1.3], [12.07, 11.52, 23.76], [14.9, 11.56, 23.78], [9.44, 11.62, 23.8], [6.64, 11.66, 23.81], [15.0, 13.84, 24.72], [11.96, 13.81, 24.83], [10.84, 8.08, 25.24], [2.7, 5.97, 0.09], [7.93, 6.08, 0.41], [4.0, 7.81, 1.36], [-0.06, 3.63, 1.92], [2.58, 9.78, 1.99], [2.78, 9.78, 24.13], [-0.1, 3.77, 24.14], [10.78, 11.99, 0.09], [16.01, 12.1, 0.41], [12.08, 13.83, 1.36], [8.02, 9.65, 1.92], [10.65, 15.8, 1.99], [10.86, 15.8, 24.13], [7.97, 9.79, 24.14], [3.98, 5.64, 2.29], [1.36, 5.45, 2.31], [-1.41, 5.47, 2.36], [6.72, 5.48, 2.43], [4.01, 9.02, 3.6], [1.33, 3.01, 3.65], [3.99, 3.03, 3.69], [-1.33, 3.02, 3.74], [1.31, 6.64, 4.83], [-1.32, 6.62, 4.84], [4.02, 6.61, 4.88], [6.76, 6.6, 4.9], [4.01, 4.22, 5.98], [4.02, 10.2, 6.03], [1.36, 4.24, 6.0], [-1.33, 4.21, 6.02], [6.72, 7.77, 7.23], [1.36, 1.76, 7.28], [4.02, 7.78, 7.28], [1.37, 7.82, 7.31], [-1.37, 5.37, 8.4], [1.36, 5.4, 8.43], [6.71, 5.32, 8.45], [4.06, 5.37, 8.5], [6.65, 8.9, 9.6], [1.32, 2.96, 9.54], [4.16, 8.93, 10.04], [1.33, 9.02, 9.65], [1.3, 6.54, 10.79], [-1.46, 6.49, 10.87], [4.01, 6.55, 11.02], [6.77, 6.53, 10.91], [-1.6, 4.27, 11.84], [1.39, 4.23, 11.9], [2.65, 9.89, 12.3], [2.75, 6.08, 13.11], [1.34, 8.01, 12.94], [6.76, 7.88, 12.89], [1.28, 2.1, 13.15], [4.24, 10.21, 14.03], [-1.01, 4.21, 14.12], [3.88, 4.23, 14.27], [1.38, 6.45, 15.32], [4.12, 6.67, 15.2], [6.81, 6.59, 15.23], [-1.3, 6.57, 15.32], [1.38, 3.0, 16.49], [4.08, 9.02, 16.45], [1.42, 9.01, 16.55], [6.76, 9.03, 16.58], [4.08, 5.41, 17.7], [6.74, 5.43, 17.71], [1.38, 5.43, 17.76], [-1.36, 5.43, 17.77], [1.38, 7.83, 18.87], [1.34, 1.82, 18.86], [4.04, 7.82, 18.89], [6.73, 7.84, 18.87], [-1.35, 4.28, 20.12], [4.03, 10.28, 20.12], [1.36, 4.26, 20.15], [4.04, 4.25, 20.16], [6.72, 6.68, 21.3], [4.04, 6.66, 21.31], [-1.34, 6.72, 21.33], [1.33, 6.7, 21.37], [-1.37, 3.09, 22.41], [4.06, 9.08, 22.43], [1.31, 3.08, 22.51], [4.05, 3.05, 22.51], [12.06, 11.66, 2.3], [9.44, 11.47, 2.3], [6.67, 11.49, 2.37], [14.8, 11.5, 2.43], [12.1, 15.04, 3.6], [9.41, 9.03, 3.65], [12.08, 9.06, 3.69], [6.75, 9.05, 3.73], [9.39, 12.65, 4.84], [6.76, 12.63, 4.84], [12.1, 12.63, 4.87], [14.84, 12.63, 4.91], [12.09, 10.25, 5.99], [12.11, 16.23, 5.99], [9.44, 10.26, 6.0], [6.74, 10.22, 6.03], [14.81, 13.77, 7.26], [9.43, 7.8, 7.27], [12.08, 13.8, 7.28], [9.43, 13.82, 7.3], [6.73, 11.37, 8.44], [9.39, 11.4, 8.48], [14.79, 11.34, 8.46], [12.14, 11.4, 8.5], [14.81, 14.95, 9.53], [9.38, 9.01, 9.54], [12.13, 15.02, 9.67], [9.41, 15.07, 9.65], [9.42, 12.55, 10.9], [6.64, 12.5, 10.96], [12.1, 12.48, 10.94], [14.89, 12.44, 10.96], [6.36, 10.08, 11.85], [9.57, 10.26, 11.96], [10.72, 16.01, 12.38], [12.09, 14.02, 12.97], [9.46, 14.01, 12.98], [15.01, 13.96, 13.03], [9.36, 8.11, 13.16], [12.3, 16.34, 14.15], [7.08, 10.22, 14.14], [11.88, 10.33, 14.11], [9.51, 12.42, 15.14], [12.12, 12.61, 15.16], [14.9, 12.54, 15.16], [6.76, 12.57, 15.27], [9.46, 9.06, 16.46], [12.17, 15.05, 16.52], [9.48, 15.02, 16.58], [14.8, 15.03, 16.59], [12.17, 11.42, 17.67], [14.79, 11.43, 17.67], [9.46, 11.46, 17.76], [6.72, 11.46, 17.77], [9.47, 13.83, 18.86], [9.44, 7.86, 18.87], [12.11, 13.84, 18.86], [14.81, 13.85, 18.86], [6.73, 10.3, 20.1], [12.11, 16.3, 20.14], [9.44, 10.28, 20.14], [12.12, 10.27, 20.16], [14.79, 12.7, 21.29], [12.13, 12.68, 21.3], [6.74, 12.74, 21.34], [9.4, 12.72, 21.37], [6.71, 9.12, 22.41], [12.14, 15.1, 22.43], [9.39, 9.11, 22.51], [12.13, 9.07, 22.51], [-0.0, 7.23, 3.01], [5.45, 7.24, 3.22], [2.64, 4.87, 4.15], [5.4, 10.86, 4.22], [2.66, 8.41, 5.47], [0.05, 2.39, 5.51], [0.01, 6.02, 6.66], [5.37, 5.96, 6.66], [5.39, 9.58, 7.78], [2.7, 3.62, 7.77], [0.0, 1.1, 9.05], [2.73, 7.17, 9.12], [-0.05, 4.73, 10.19], [5.4, 4.81, 10.29], [2.59, 2.29, 11.26], [4.5, 8.45, 12.34], [-2.52, 6.01, 13.4], [1.5, 4.36, 14.18], [5.54, 8.44, 14.77], [2.8, 2.27, 14.86], [5.42, 4.8, 15.92], [-0.04, 4.77, 16.08], [2.77, 7.18, 17.06], [-0.01, 1.16, 17.04], [2.72, 3.62, 18.36], [5.35, 9.65, 18.34], [5.39, 6.04, 19.51], [0.02, 6.07, 19.53], [-0.02, 2.44, 20.62], [2.7, 8.44, 20.66], [5.38, 10.94, 21.89], [2.68, 4.9, 21.95], [5.38, 7.29, 23.11], [-0.04, 7.33, 23.13], [8.07, 13.25, 3.02], [13.53, 13.26, 3.22], [10.72, 10.89, 4.14], [13.49, 16.89, 4.2], [10.74, 14.42, 5.48], [8.12, 8.41, 5.5], [8.09, 12.02, 6.66], [13.44, 12.0, 6.66], [13.45, 15.6, 7.75], [10.77, 9.65, 7.78], [8.04, 7.14, 9.02], [10.75, 13.19, 9.1], [8.0, 10.73, 10.27], [13.5, 10.76, 10.25], [10.62, 8.27, 11.23], [13.57, 14.31, 11.28], [10.76, 12.1, 12.96], [5.58, 11.96, 13.21], [9.44, 10.23, 14.21], [13.54, 14.42, 14.77], [10.92, 8.3, 14.86], [13.48, 10.81, 15.83], [8.05, 10.86, 16.11], [10.84, 13.19, 17.0], [8.1, 7.2, 17.08], [10.81, 9.65, 18.35], [13.43, 15.68, 18.38], [13.46, 12.06, 19.49], [8.1, 12.1, 19.55], [8.07, 8.47, 20.62], [10.77, 14.46, 20.64], [13.47, 16.97, 21.9], [10.76, 10.92, 21.95], [13.46, 13.31, 23.1], [8.04, 13.35, 23.14]]}, "run_times": ["search for forms and paths on the learned potential PET-MAD (251 atoms): 18,501 s on 16 vCPUs (Intel Xeon).", "r²SCAN relaxations of forms, paths and saddles in the DFT code, 28 runs (251 atoms): 275 to 2,082 s each on 16 vCPUs (AMD EPYC, Intel Xeon, Intel Xeon 6975P-C).", "search for forms and paths on the learned potential PET-MAD, 8 runs (95 to 251 atoms): 4 to 1,822 s each on 8 vCPUs (AMD EPYC, Intel Xeon).", "r²SCAN single point, with a search for lower electronic states, in the DFT code, 18 runs (251 atoms): 667 to 5,275 s each on 32 vCPUs (AMD EPYC, AMD EPYC 9755, Intel Xeon).", "PBEsol stresses of the perfect crystal, for its lattice, in the DFT code (3 atoms): 6 s on 16 vCPUs (AMD EPYC).", "PBEsol single point, with a search for lower electronic states, in the DFT code, 3 runs (251 atoms): 29 to 32 s each on one H100.", "RPBE stresses of the perfect crystal, for its lattice, in the DFT code (3 atoms): 6 s on 16 vCPUs (AMD EPYC).", "RPBE single point, with a search for lower electronic states, in the DFT code, 3 runs (251 atoms): 31 to 33 s each on one H100.", "r²SCAN single point, with a search for lower electronic states, in the DFT code (252 atoms): 59 s on one H200.", "PBEsol single point, with a search for lower electronic states, in the DFT code (252 atoms): 736 s on 16 vCPUs (AMD EPYC).", "RPBE single point, with a search for lower electronic states, in the DFT code (252 atoms): 974 s on 16 vCPUs (AMD EPYC).", "r²SCAN relaxations of forms, paths and saddles in the DFT code, 9 runs (95 atoms): 185 to 378 s each on 8 vCPUs (AMD EPYC, Intel Xeon).", "r²SCAN single point, with a search for lower electronic states, in the DFT code, 11 runs (95 to 96 atoms): 441 to 588 s each on 8 vCPUs (AMD EPYC).", "PBEsol single point, with a search for lower electronic states, in the DFT code, 3 runs (95 to 96 atoms): 206 to 219 s each on 8 vCPUs (AMD EPYC).", "RPBE single point, with a search for lower electronic states, in the DFT code, 3 runs (95 to 96 atoms): 197 to 214 s each on 8 vCPUs (AMD EPYC)."]}